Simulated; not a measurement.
{"series": "Thermal ALD on TiN(100) from Ti(C6H6)2", "what_changes": "the co-reactant", "about": "These values are gathered from the members' own records, and the series may have further members that aren't given here. A pair of members is compared in the methods that have both. The methods disagree on it if two put it in opposite orders, each by more than any stated margin, and it's otherwise too close to tell if one is within that margin. Signs are counted likewise. A percentage is null where the mean size is within the margin. Agreement between methods doesn't show that they're right.", "quantities": [{"quantity": "the lowest temperature at which the film grows, limited or not, in K", "methods_and_checks": ["Our own mean-field simulations of thermal ALD on one face of the film, every 25 °C from 50 to 650 °C, with rate constants from plane-wave DFT: rev-vdW-DF2's structures and vibrations, and each functional's single points. Doses are 10 Pa of the precursor for 2 s and 100 Pa of each co-reactant for 10 s. optB88-vdW is close kin to rev-vdW-DF2, and RPBE has no dispersion, which can give a molecule a false barrier to landing. The model has only the film's own surface and buries free carbon only where a quantity says so, so it can miss the decomposition that ends a real window. It assumes that by-products never return, so that an uphill cycle can run, that a dose of Si or B limits itself, and that just one layer of a compound film can react in a cycle, and mixes freely. It also assumes that H and a co-reactant's own species don't crowd the precursor's, though in DFT's layers they do. Many windows rest on that, so a note gives rev-vdW-DF2's value with shared crowding where it differs. Each cycle has its own list of steps, whose choice can change a carbon-bearing precursor's growth hundreds of times, and decide whether there is any. A full layer can jam, since a step's products need their whole size in it, which can give a false lack of growth. Growth can be very sensitive to those sizes: making one residue 7% smaller cut one cycle's a hundredfold, and giving fragments that differ only in H their own sizes, in place of one, moved some onsets by over 200 K, in several functionals alike. Growth counts as the film's where it's near its composition, the precursor doesn't go on depositing with its residues, and no one foreign solid stays favoured, with over one atom a nm² of its foreign elements on the face, through all the doses (in unlimited growth, the precursor's) of the last cycle, or of most of the last ones where they swing. One usually is after some dose, so a real film may be impure. Growth doesn't count as self-limited where a longer dose of the precursor, or of a co-reactant with Al or Zn, was found to raise the deposit steeply, to several layers. All four functionals put every checked deposition from a halide, a carbonyl or RuO4 too far uphill, by about half of its enthalpy's mean size, so a lack of growth, or etching, may be false even where they agree. This model missed our pass mark against published processes (70% of each outcome right, and temperatures within 50 K, better than guessing their median and 75% in order). So did an earlier version, whose cases guided its changes. It ran at its own doses, on flat faces, and is fitted to no case, but wasn't built blind to any. Growth counted, self-limited or not, at any temperature that the paper tried, unless one foreign solid stayed favoured. The figures are rev-vdW-DF2's. Its new cases are too few for a pass. Of 6 processes that grew the metal, it grew it in 3, but all of those are just old cases with one more dose. In 6 that grew an oxide or a nitride, it grew no metal, but nothing else either. For 7 precursors, its temperatures of decomposition were a mean 219 K from the published ones (42% of the absolute temperature; +162 K with its sign), or 120 K (23%; +40 K) if their carbon can become graphite, against 85 K for guessing their median. Many of the published ones are only upper bounds, and one is disputed. On the old cases, which are no test of the changes, it grew the metal in 19 of the 24 that did (RPBE in 4, and rev-vdW-DF2 in 2 if every adsorbate crowds every other), and wrongly in 3 of the 11 that didn't. It was off by 78 K (16%; +58 K) in 18 lowest reported temperatures of growth, against 47 K for guessing, and by 267 K (50%; +255 K) in 8 of decomposition, or 126 K (24%; +37 K) with graphite, against 86 K. Temperatures outside 50 to 650 °C count as those ends, and without graphite 9 of the 15 precursors didn't decompose below 650 °C. Most of the processes that grew the metal burn the ligands of Ru, Rh or Ir, and none confirms the model's growth from a chloride, or of a silicide or an aluminide. The model also missed our pass mark on published processes for Co, Cu, Ni, Pt, W and four nitrides, with no silicide or aluminide among them. They were listed beforehand, but the model was then changed after runs on closely related cycles, and a few weren't calculated. In rev-vdW-DF2 it grew the metal in 13 of 15 that did (7 if every adsorbate crowds every other, and 4 in RPBE), though two of those were only a Cu precursor's own decomposition. The count stayed at 13 until more of nitrogen's steps were added, which made it 14, but that came after these results had been seen, so the gain is no test. It grew the metal in just 2 of 12 more that had been set aside as poorer tests. It grew a conducting nitride in 2 of 10 that did, and only from 450 °C. Of 28 that gave an oxide, another nitride or nothing, it wrongly grew the conductor in 11 (4 with that crowding), and nothing in 14. With O₂ or O₃ as the only co-reactant, all 12 processes of Co, Cu, Ni and W really gave oxides, but it gave the metal in 7. It was off by a mean 122 K (23% of the absolute temperature; +89 K with its sign) in 11 lowest reported temperatures of growth, most of all on the nitrides, against 79 K for guessing their median. In 11 temperatures of decomposition, many only bounds and none on Cu or Ni, it was off by 264 K (51%; +264 K), or 135 K (26%; +84 K) with graphite, against 66 K. Those figures count as 650 °C the 2 that didn't grow below that, and the 7 that didn't decompose (1 with graphite)."], "members": [{"member": "(CH3)2NNH2", "note": "None up to 923 K in r²SCAN+rVV10 and RPBE. With shared crowding, 648 K. The cycles already deposit from 598 K in r²SCAN+rVV10 (solid C), and only the favouring of that solid keeps this from counting. How much of it would form wasn't calculated. On a nitride the model has only some of the states through which a real cycle may run, and the metal has to lose its halogens and organic ligands before it joins the film. That can decide the outcome, so a lack of growth may be false. Any metal from the precursor by itself grows at this compound face's rates, though it would soon cover the face, so such growth may be false. The precursor's carbon has no sink in the model's main runs, so any that stays shuts the face, and limits the growth by assumption. A lack of deposition by the precursor alone, or a window's upper end, is therefore no sign that it's stable. In the other limit, if its carbon can also become graphite with no barrier, which may be too easy, the precursor alone first goes on depositing at 475 °C in rev-vdW-DF2. Only bare C atoms and chains become graphite, so any other fragments can jam the face, and delay that by over 100 K. ", "rev-vdW-DF2": 598.0, "optB88-vdW": 573.0}, {"member": "(CH3)3CNH2", "note": "None up to 923 K in RPBE. With shared crowding, 623 K. The cycles already deposit from 623 K in rev-vdW-DF2 (solid TiC) and 573 K in r²SCAN+rVV10 (solid C), and only the favouring of that solid keeps this from counting. How much of it would form wasn't calculated. At 400 °C rev-vdW-DF2 favours solid TiC after Ti(C6H6)2, by 0.64 eV an atom. The model keeps such atoms on top, for another dose to remove, so a real film may be less pure, or that solid. On a nitride the model has only some of the states through which a real cycle may run, and the metal has to lose its halogens and organic ligands before it joins the film. That can decide the outcome, so a lack of growth may be false. In rev-vdW-DF2 a deposit of another composition grows at 450 to 650 °C, which doesn't count as the film. At 450 °C the solids gain 0.43 N for each Ti. Any metal from the precursor by itself grows at this compound face's rates, though it would soon cover the face, so such growth may be false. The precursor's carbon has no sink in the model's main runs, so any that stays shuts the face, and limits the growth by assumption. A lack of deposition by the precursor alone, or a window's upper end, is therefore no sign that it's stable. In the other limit, if its carbon can also become graphite with no barrier, which may be too easy, the precursor alone first goes on depositing at 475 °C in rev-vdW-DF2. Only bare C atoms and chains become graphite, so any other fragments can jam the face, and delay that by over 100 K. ", "rev-vdW-DF2": 648.0, "optB88-vdW": 573.0}, {"member": "H2 and then NH3", "note": "None up to 923 K in RPBE. On a nitride the model has only some of the states through which a real cycle may run, and the metal has to lose its halogens and organic ligands before it joins the film. That can decide the outcome, so a lack of growth may be false. Any metal from the precursor by itself grows at this compound face's rates, though it would soon cover the face, so such growth may be false. The precursor's carbon has no sink in the model's main runs, so any that stays shuts the face, and limits the growth by assumption. A lack of deposition by the precursor alone, or a window's upper end, is therefore no sign that it's stable. In the other limit, if its carbon can also become graphite with no barrier, which may be too easy, the precursor alone first goes on depositing at 475 °C in rev-vdW-DF2. Only bare C atoms and chains become graphite, so any other fragments can jam the face, and delay that by over 100 K. ", "rev-vdW-DF2": 573.0, "r²SCAN+rVV10": 573.0, "optB88-vdW": 523.0}, {"member": "N2H4", "note": "None up to 923 K in RPBE. With shared crowding, 648 K. On a nitride the model has only some of the states through which a real cycle may run, and the metal has to lose its halogens and organic ligands before it joins the film. That can decide the outcome, so a lack of growth may be false. Any metal from the precursor by itself grows at this compound face's rates, though it would soon cover the face, so such growth may be false. The precursor's carbon has no sink in the model's main runs, so any that stays shuts the face, and limits the growth by assumption. A lack of deposition by the precursor alone, or a window's upper end, is therefore no sign that it's stable. In the other limit, if its carbon can also become graphite with no barrier, which may be too easy, the precursor alone first goes on depositing at 475 °C in rev-vdW-DF2. Only bare C atoms and chains become graphite, so any other fragments can jam the face, and delay that by over 100 K. ", "rev-vdW-DF2": 598.0, "r²SCAN+rVV10": 573.0, "optB88-vdW": 548.0}, {"member": "NH3", "note": "None up to 923 K in RPBE. On a nitride the model has only some of the states through which a real cycle may run, and the metal has to lose its halogens and organic ligands before it joins the film. That can decide the outcome, so a lack of growth may be false. Any metal from the precursor by itself grows at this compound face's rates, though it would soon cover the face, so such growth may be false. The precursor's carbon has no sink in the model's main runs, so any that stays shuts the face, and limits the growth by assumption. A lack of deposition by the precursor alone, or a window's upper end, is therefore no sign that it's stable. In the other limit, if its carbon can also become graphite with no barrier, which may be too easy, the precursor alone first goes on depositing at 475 °C in rev-vdW-DF2. Only bare C atoms and chains become graphite, so any other fragments can jam the face, and delay that by over 100 K. ", "rev-vdW-DF2": 598.0, "r²SCAN+rVV10": 573.0, "optB88-vdW": 523.0}, {"member": "NH3 and then H2", "note": "None up to 923 K in RPBE. On a nitride the model has only some of the states through which a real cycle may run, and the metal has to lose its halogens and organic ligands before it joins the film. That can decide the outcome, so a lack of growth may be false. Any metal from the precursor by itself grows at this compound face's rates, though it would soon cover the face, so such growth may be false. The precursor's carbon has no sink in the model's main runs, so any that stays shuts the face, and limits the growth by assumption. A lack of deposition by the precursor alone, or a window's upper end, is therefore no sign that it's stable. In the other limit, if its carbon can also become graphite with no barrier, which may be too easy, the precursor alone first goes on depositing at 475 °C in rev-vdW-DF2. Only bare C atoms and chains become graphite, so any other fragments can jam the face, and delay that by over 100 K. ", "rev-vdW-DF2": 573.0, "r²SCAN+rVV10": 573.0, "optB88-vdW": 523.0}]}, {"quantity": "the width of the film's window of self-limited growth up to 400 °C, in K (25 for each temperature in it)", "methods_and_checks": ["Our own mean-field simulations of thermal ALD on one face of the film, every 25 °C from 50 to 650 °C, with rate constants from plane-wave DFT: rev-vdW-DF2's structures and vibrations, and each functional's single points. Doses are 10 Pa of the precursor for 2 s and 100 Pa of each co-reactant for 10 s. optB88-vdW is close kin to rev-vdW-DF2, and RPBE has no dispersion, which can give a molecule a false barrier to landing. The model has only the film's own surface and buries free carbon only where a quantity says so, so it can miss the decomposition that ends a real window. It assumes that by-products never return, so that an uphill cycle can run, that a dose of Si or B limits itself, and that just one layer of a compound film can react in a cycle, and mixes freely. It also assumes that H and a co-reactant's own species don't crowd the precursor's, though in DFT's layers they do. Many windows rest on that, so a note gives rev-vdW-DF2's value with shared crowding where it differs. Each cycle has its own list of steps, whose choice can change a carbon-bearing precursor's growth hundreds of times, and decide whether there is any. A full layer can jam, since a step's products need their whole size in it, which can give a false lack of growth. Growth can be very sensitive to those sizes: making one residue 7% smaller cut one cycle's a hundredfold, and giving fragments that differ only in H their own sizes, in place of one, moved some onsets by over 200 K, in several functionals alike. Growth counts as the film's where it's near its composition, the precursor doesn't go on depositing with its residues, and no one foreign solid stays favoured, with over one atom a nm² of its foreign elements on the face, through all the doses (in unlimited growth, the precursor's) of the last cycle, or of most of the last ones where they swing. One usually is after some dose, so a real film may be impure. Growth doesn't count as self-limited where a longer dose of the precursor, or of a co-reactant with Al or Zn, was found to raise the deposit steeply, to several layers. All four functionals put every checked deposition from a halide, a carbonyl or RuO4 too far uphill, by about half of its enthalpy's mean size, so a lack of growth, or etching, may be false even where they agree. This model missed our pass mark against published processes (70% of each outcome right, and temperatures within 50 K, better than guessing their median and 75% in order). So did an earlier version, whose cases guided its changes. It ran at its own doses, on flat faces, and is fitted to no case, but wasn't built blind to any. Growth counted, self-limited or not, at any temperature that the paper tried, unless one foreign solid stayed favoured. The figures are rev-vdW-DF2's. Its new cases are too few for a pass. Of 6 processes that grew the metal, it grew it in 3, but all of those are just old cases with one more dose. In 6 that grew an oxide or a nitride, it grew no metal, but nothing else either. For 7 precursors, its temperatures of decomposition were a mean 219 K from the published ones (42% of the absolute temperature; +162 K with its sign), or 120 K (23%; +40 K) if their carbon can become graphite, against 85 K for guessing their median. Many of the published ones are only upper bounds, and one is disputed. On the old cases, which are no test of the changes, it grew the metal in 19 of the 24 that did (RPBE in 4, and rev-vdW-DF2 in 2 if every adsorbate crowds every other), and wrongly in 3 of the 11 that didn't. It was off by 78 K (16%; +58 K) in 18 lowest reported temperatures of growth, against 47 K for guessing, and by 267 K (50%; +255 K) in 8 of decomposition, or 126 K (24%; +37 K) with graphite, against 86 K. Temperatures outside 50 to 650 °C count as those ends, and without graphite 9 of the 15 precursors didn't decompose below 650 °C. Most of the processes that grew the metal burn the ligands of Ru, Rh or Ir, and none confirms the model's growth from a chloride, or of a silicide or an aluminide. The model also missed our pass mark on published processes for Co, Cu, Ni, Pt, W and four nitrides, with no silicide or aluminide among them. They were listed beforehand, but the model was then changed after runs on closely related cycles, and a few weren't calculated. In rev-vdW-DF2 it grew the metal in 13 of 15 that did (7 if every adsorbate crowds every other, and 4 in RPBE), though two of those were only a Cu precursor's own decomposition. The count stayed at 13 until more of nitrogen's steps were added, which made it 14, but that came after these results had been seen, so the gain is no test. It grew the metal in just 2 of 12 more that had been set aside as poorer tests. It grew a conducting nitride in 2 of 10 that did, and only from 450 °C. Of 28 that gave an oxide, another nitride or nothing, it wrongly grew the conductor in 11 (4 with that crowding), and nothing in 14. With O₂ or O₃ as the only co-reactant, all 12 processes of Co, Cu, Ni and W really gave oxides, but it gave the metal in 7. It was off by a mean 122 K (23% of the absolute temperature; +89 K with its sign) in 11 lowest reported temperatures of growth, most of all on the nitrides, against 79 K for guessing their median. In 11 temperatures of decomposition, many only bounds and none on Cu or Ni, it was off by 264 K (51%; +264 K), or 135 K (26%; +84 K) with graphite, against 66 K. Those figures count as 650 °C the 2 that didn't grow below that, and the 7 that didn't decompose (1 with graphite)."], "members": [{"member": "(CH3)2NNH2", "note": "With shared crowding, 50 K. On a nitride the model has only some of the states through which a real cycle may run, and the metal has to lose its halogens and organic ligands before it joins the film. That can decide the outcome, so a lack of growth may be false. Any metal from the precursor by itself grows at this compound face's rates, though it would soon cover the face, so such growth may be false. The precursor's carbon has no sink in the model's main runs, so any that stays shuts the face, and limits the growth by assumption. A lack of deposition by the precursor alone, or a window's upper end, is therefore no sign that it's stable. In the other limit, if its carbon can also become graphite with no barrier, which may be too easy, the precursor alone first goes on depositing at 475 °C in rev-vdW-DF2. Only bare C atoms and chains become graphite, so any other fragments can jam the face, and delay that by over 100 K. ", "rev-vdW-DF2": 100.0, "r²SCAN+rVV10": 0.0, "optB88-vdW": 125.0, "RPBE": 0.0}, {"member": "(CH3)3CNH2", "note": "With shared crowding, 75 K. At 400 °C rev-vdW-DF2 favours solid TiC after Ti(C6H6)2, by 0.64 eV an atom. The model keeps such atoms on top, for another dose to remove, so a real film may be less pure, or that solid. On a nitride the model has only some of the states through which a real cycle may run, and the metal has to lose its halogens and organic ligands before it joins the film. That can decide the outcome, so a lack of growth may be false. In rev-vdW-DF2 a deposit of another composition grows at 450 to 650 °C, which doesn't count as the film. At 450 °C the solids gain 0.43 N for each Ti. Any metal from the precursor by itself grows at this compound face's rates, though it would soon cover the face, so such growth may be false. The precursor's carbon has no sink in the model's main runs, so any that stays shuts the face, and limits the growth by assumption. A lack of deposition by the precursor alone, or a window's upper end, is therefore no sign that it's stable. In the other limit, if its carbon can also become graphite with no barrier, which may be too easy, the precursor alone first goes on depositing at 475 °C in rev-vdW-DF2. Only bare C atoms and chains become graphite, so any other fragments can jam the face, and delay that by over 100 K. ", "r²SCAN+rVV10": 0.0, "optB88-vdW": 75.0, "RPBE": 0.0}, {"member": "H2 and then NH3", "note": "With shared crowding, 125 K. On a nitride the model has only some of the states through which a real cycle may run, and the metal has to lose its halogens and organic ligands before it joins the film. That can decide the outcome, so a lack of growth may be false. Any metal from the precursor by itself grows at this compound face's rates, though it would soon cover the face, so such growth may be false. The precursor's carbon has no sink in the model's main runs, so any that stays shuts the face, and limits the growth by assumption. A lack of deposition by the precursor alone, or a window's upper end, is therefore no sign that it's stable. In the other limit, if its carbon can also become graphite with no barrier, which may be too easy, the precursor alone first goes on depositing at 475 °C in rev-vdW-DF2. Only bare C atoms and chains become graphite, so any other fragments can jam the face, and delay that by over 100 K. ", "rev-vdW-DF2": 100.0, "r²SCAN+rVV10": 75.0, "optB88-vdW": 175.0, "RPBE": 0.0}, {"member": "N2H4", "note": "With shared crowding, 50 K. On a nitride the model has only some of the states through which a real cycle may run, and the metal has to lose its halogens and organic ligands before it joins the film. That can decide the outcome, so a lack of growth may be false. Any metal from the precursor by itself grows at this compound face's rates, though it would soon cover the face, so such growth may be false. The precursor's carbon has no sink in the model's main runs, so any that stays shuts the face, and limits the growth by assumption. A lack of deposition by the precursor alone, or a window's upper end, is therefore no sign that it's stable. In the other limit, if its carbon can also become graphite with no barrier, which may be too easy, the precursor alone first goes on depositing at 475 °C in rev-vdW-DF2. Only bare C atoms and chains become graphite, so any other fragments can jam the face, and delay that by over 100 K. ", "rev-vdW-DF2": 100.0, "r²SCAN+rVV10": 125.0, "optB88-vdW": 150.0, "RPBE": 0.0}, {"member": "NH3", "note": "On a nitride the model has only some of the states through which a real cycle may run, and the metal has to lose its halogens and organic ligands before it joins the film. That can decide the outcome, so a lack of growth may be false. Any metal from the precursor by itself grows at this compound face's rates, though it would soon cover the face, so such growth may be false. The precursor's carbon has no sink in the model's main runs, so any that stays shuts the face, and limits the growth by assumption. A lack of deposition by the precursor alone, or a window's upper end, is therefore no sign that it's stable. In the other limit, if its carbon can also become graphite with no barrier, which may be too easy, the precursor alone first goes on depositing at 475 °C in rev-vdW-DF2. Only bare C atoms and chains become graphite, so any other fragments can jam the face, and delay that by over 100 K. ", "rev-vdW-DF2": 100.0, "r²SCAN+rVV10": 125.0, "optB88-vdW": 175.0, "RPBE": 0.0}, {"member": "NH3 and then H2", "note": "On a nitride the model has only some of the states through which a real cycle may run, and the metal has to lose its halogens and organic ligands before it joins the film. That can decide the outcome, so a lack of growth may be false. Any metal from the precursor by itself grows at this compound face's rates, though it would soon cover the face, so such growth may be false. The precursor's carbon has no sink in the model's main runs, so any that stays shuts the face, and limits the growth by assumption. A lack of deposition by the precursor alone, or a window's upper end, is therefore no sign that it's stable. In the other limit, if its carbon can also become graphite with no barrier, which may be too easy, the precursor alone first goes on depositing at 475 °C in rev-vdW-DF2. Only bare C atoms and chains become graphite, so any other fragments can jam the face, and delay that by over 100 K. ", "rev-vdW-DF2": 125.0, "r²SCAN+rVV10": 125.0, "optB88-vdW": 175.0, "RPBE": 0.0}]}]}